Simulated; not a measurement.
{"formula": "Fr2LaF6", "space_group": "P-62m", "property": "magnetic ground state among collinear orders", "method": {"name": "r²SCAN", "program": "dft", "known_error": "On oxides and halides that come out as metals without a U in our tests, it told rightly whether a magnet has a net moment or is an antiferromagnet in 25 of 44, and gave moments to 32 of 38 that have no magnetic order."}, "notes": ["The moments are spins alone, and a site's is that within a sphere whose radius is about 0.4 of its atom's shortest bond.", "A label such as F1 counts that element's sites, in the structure's order.", "The values with spin–orbit coupling rest on a further run, with no atom moved and the spins started along c. All the others leave it out.", "Nearly all the compounds of Fr from which the hull is built are copies of like elements' compounds, so a missing competing phase is likelier than usual.", "Without a U, r²SCAN can turn an insulating oxide or halide with moments into a metal.", "r²SCAN can give a metal moments that are too large, or that the real one lacks, and can choose the wrong order."], "caution": "Some of these results are doubtful; see the notes after them.", "values": {"magnetic_order": "ferromagnetic", "kind_of_order_is_decided_in_this_method": false, "net_moment_μB_per_formula_unit": 1.0, "magnetisation_T": 0.063, "site_moments_μB": {"F1": 0.15, "F2": 0.18}, "spin_polarisation_at_fermi_level_percent": -100, "whole_band_gap_of_the_insulating_spin_eV": 7.35, "with_spin_orbit": {"sizes_of_spin_moments_μB": {"F": 0.14}, "net_spin_moment_μB_per_formula_unit": 0.97}, "without_it_on_the_same_k_points": {"sizes_of_spin_moments_μB": {"F": 0.16}, "net_spin_moment_μB_per_formula_unit": 1.0}, "list_of_orders": [{"order": "parallel spins", "energy_meV_per_magnetic_atom": 0}, {"order": "spins opposed in none of the F1–F1 pairs at 2.70 Å and 2/3 of the F1–F2 pairs at 3.94 Å (0.2 μB on only half of the F)", "energy_meV_per_magnetic_atom": 2.9}, {"order": "spins opposed in 2/3 of the F1–F1 pairs at 2.70 Å and all of the F1–F2 pairs at 3.94 Å (0.2 μB on only 1/3 of the F)", "energy_meV_per_magnetic_atom": 7.0}]}, "structure": {"cell": {"a": 7.378, "c": 3.944}, "sites": [["Fr", "2c", "1/3", "2/3", 0], ["La", "1b", 0, 0, 0.5], ["F", "3f", 0.2115, 0, 0], ["F", "3g", 0.674, 0, 0.5]], "relaxed_in": "r²SCAN", "starting_structure": "a guess, made by putting other elements into another crystal's structure, with its cell estimated from like compounds, by learned potentials and a fit to DFT's volumes"}, "ground_state": {"method": "r²SCAN", "program": "dft", "energy_above_hull_meV_per_atom": 61}, "notes_on_the_results": {"notes": ["By their coarse meshes of k-points, the list's energies can be several meV off.", "The polarisation is averaged over about 0.1 eV, and is negative since it favours the minority spin.", "The magnetic order is undecided, since the lowest states are too close to rank with confidence. One of them has opposed spins and no net moment, and the values are for another.", "This is the lowest state found from 13 collinear starts. The list's distances and energies, per F, are from rougher runs with fewer k-points, on the structure relaxed from parallel spins. With the two compared states relaxed and with the full k-points, the best other state lies 2.4 meV per F higher. The list leaves out the state without moments, which lies at +18.7.", "It is a half-metal, with its gap in the majority spin."]}}